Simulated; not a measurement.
{"formula": "La2Cu3Si3", "space_group": "Amm2", "property": "plasma frequency and Fermi velocity", "method": {"name": "r²SCAN", "program": "The DFT code and BoltzTraP2 26.3.1", "known_error": "In our tests on 28 metals, its plasma frequencies missed the measured ones by 13% in the median and were mostly too high, most of all in the magnets Fe and FeSn, at 1.7 and 2.6 times the measured."}, "notes": ["BoltzTraP2 interpolated the bands from 246 irreducible k-points. The sums over the Fermi surface are at 300 K, without spin–orbit coupling. The plasma frequency is Drude's, unscreened. All electrons are taken to have one mean free path λ, which isn't calculated. Correlations that make electrons heavier are left out."], "structure": {"cell": {"a": 4.168, "b": 4.218, "c": 16.996}, "sites": [["La", "2a", 0, 0, 0], ["La", "2b", 0.5, 0, 0.2209], ["Cu", "2a", 0, 0, 0.3614], ["Cu", "2a", 0, 0, 0.644], ["Cu", "2b", 0.5, 0, 0.8606], ["Si", "2a", 0, 0, 0.7857], ["Si", "2b", 0.5, 0, 0.4347], ["Si", "2b", 0.5, 0, 0.5775]], "relaxed_in": "r²SCAN", "starting_structure": "a guess, made by putting other elements into another crystal's structure, and relaxing or resizing it with learned potentials"}, "values": {"plasma_frequency_eV": 3.33, "rms_fermi_velocity_1e5_m_per_s": 4.89, "resistivity_times_mean_free_path_1e-16_ohm_m2": 25.0, "lowest_plasma_frequency_eV": 2.87, "highest_plasma_frequency_eV": 3.77, "resistivity_times_mean_free_path_along_best_axis_1e-16_ohm_m2": 20.7, "resistivity_times_mean_free_path_along_worst_axis_1e-16_ohm_m2": 34.1}, "ground_state": {"method": "r²SCAN", "program": "dft", "energy_above_hull_meV_per_atom": 3, "magnetic_order": "none"}, "notes_on_the_results": {"notes": ["The plasma frequency is 3.77 eV along a, 3.29 along b and 2.87 along c, with a root mean square of 3.33. On their own k-mesh, these sums have 0.33 states per eV and atom at the Fermi level.", "The resistivity times λ is 20.7 × 10⁻¹⁶ Ω m² along a, 23.6 along b and 34.1 along c, with a harmonic mean of 25.0."]}, "run_times": {"this_property": ["r²SCAN single point with band energies (8 atoms, 320 k-points, bands at 102 k-points): 32 s on 4 vCPUs (AMD EPYC).", "r²SCAN single point with band energies, 2 runs (8 atoms, 320 k-points): 15 s (bands at 246 k-points) and 20 s (bands at 320 k-points) on 16 vCPUs (AMD EPYC).", "BoltzTraP2, band interpolation and Boltzmann transport, 2 runs (8 atoms, 4 bands): 4 s (102 irreducible k-points) and 5 s (246 irreducible k-points) on 4 vCPUs (Intel Xeon).", "Together these used 12 vCPU-minutes."]}}